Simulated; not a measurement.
{"material": "amorphous Si₅₁Ta₃₂Al₁₇ oxynitride with 35% N", "family": "silicate, aluminate and oxynitride glasses", "design": {"Al": 17, "Mg": 0, "Sr": 0, "La": 0, "Y": 0, "Sc": 0, "Ta": 32, "Ti": 0, "nitrogen": 35}, "nominal_atomic_percent": {"Si": 18.44, "Ta": 11.57, "Al": 6.15, "O": 41.5, "N": 22.35}, "method": "One small cell of this glass, which a learned potential quenched from the melt. r²SCAN in the DFT code relaxed the atoms without spin, in a cell whose volume the potential had set, and HSE06 was run on the result. A gap lies between a cell's highest filled and lowest empty levels at Γ, so tail and defect states count. The formation energy is from the elements' crystals and O₂ and N₂ molecules, with no correction. The quench is many orders of magnitude faster than any real melt's, and the glass has no hydrogen or pores, so a deposited film may be denser or lighter. This composition may crystallise, unmix or lose nitrogen when it is really melted.", "check_against_measurements": "None of these values has been checked against measurements.", "atoms_in_the_cell": {"Al": 5, "N": 18, "O": 33, "Si": 15, "Ta": 9}, "shows_crystalline_order": false, "formation_energy_ev_per_atom": -2.176, "r2scan_gap_ev": 2.575, "hse06_gap_ev": 3.478, "relaxation": {"converged": true, "steps": 7, "energy_change_ev": -0.271, "largest_force_left_ev_per_angstrom": 0.039}, "structure_from_the_learned_potential": {"cubic_cell_side_angstrom": 10.299, "positions_angstrom": {"Al": [[6.908, 4.087, 4.788], [8.014, 3.475, 0.144], [3.169, 0.398, 2.3], [1.092, 5.17, 6.01], [2.076, 9.692, 5.501]], "N": [[3.769, 2.341, 5.38], [7.125, 6.839, 8.658], [5.117, 4.898, 4.62], [10.214, 9.531, 0.15], [8.975, 0.038, 2.845], [3.219, 2.667, 8.008], [3.421, 8.814, 6.52], [5.452, 0.248, 5.224], [5.129, 0.74, 10.165], [8.547, 4.783, 9.199], [7.445, 2.298, 4.566], [1.752, 1.097, 1.382], [0.216, 5.647, 7.506], [3.856, 9.166, 1.541], [4.471, 8.258, 9.133], [8.149, 7.129, 0.908], [2.606, 9.861, 9.442], [8.614, 7.497, 6.133]], "O": [[0.6, 4.986, 1.964], [8.156, 7.765, 3.347], [7.826, 10.091, 5.831], [7.011, 4.935, 0.843], [2.748, 5.675, 5.481], [0.07, 2.563, 3.396], [7.652, 4.988, 3.473], [7.106, 2.147, 9.62], [1.755, 7.635, 8.125], [2.925, 0.08, 4.096], [5.307, 6.864, 2.049], [1.628, 3.494, 5.878], [1.723, 0.829, 6.432], [0.664, 6.512, 10.183], [2.592, 3.596, 2.912], [2.639, 6.682, 1.641], [2.618, 5.296, 8.76], [6.166, 8.806, 7.194], [4.515, 0.469, 7.729], [7.644, 4.697, 6.261], [0.74, 8.723, 4.998], [7.057, 2.037, 1.726], [9.387, 2.832, 1.11], [6.16, 7.724, 5.008], [4.913, 6.503, 7.157], [4.685, 3.642, 9.636], [0.202, 7.6, 2.353], [4.486, 1.451, 2.84], [0.159, 5.808, 4.691], [2.015, 3.482, 0.126], [3.676, 7.621, 3.858], [7.41, 9.89, 0.618], [6.46, 1.962, 7.072]], "Si": [[2.974, 8.649, 8.242], [1.018, 6.46, 1.477], [4.268, 1.085, 4.374], [7.715, 6.01, 10.017], [7.319, 8.53, 5.901], [6.889, 1.158, 5.684], [6.673, 1.012, 0.514], [3.841, 7.62, 2.23], [4.18, 9.599, 10.223], [4.843, 9.738, 6.574], [5.659, 7.481, 8.221], [1.338, 0.016, 0.164], [3.081, 3.812, 9.249], [1.262, 6.21, 8.713], [2.481, 2.226, 6.563]], "Ta": [[5.195, 2.049, 8.577], [8.963, 8.983, 1.427], [9.777, 7.493, 4.455], [8.523, 5.774, 7.445], [3.344, 4.016, 4.535], [7.11, 6.384, 2.377], [4.552, 6.661, 5.29], [8.634, 1.85, 2.963], [1.026, 3.086, 1.747]]}}, "structure_relaxed_by_dft": {"cubic_cell_side_angstrom": 10.299, "positions_angstrom": {"Al": [[6.953, 4.077, 4.776], [7.989, 3.451, 0.2], [3.153, 0.443, 2.283], [1.101, 5.173, 6.023], [2.037, 9.692, 5.5]], "N": [[3.749, 2.312, 5.384], [7.101, 6.795, 8.682], [5.141, 4.913, 4.63], [10.196, 9.568, 0.149], [8.994, 0.061, 2.83], [3.208, 2.643, 8.055], [3.406, 8.807, 6.511], [5.437, 0.218, 5.216], [5.111, 0.748, 10.155], [8.52, 4.746, 9.226], [7.443, 2.273, 4.532], [1.755, 1.133, 1.35], [0.215, 5.608, 7.531], [3.848, 9.198, 1.543], [4.453, 8.257, 9.124], [8.147, 7.118, 0.928], [2.583, 9.838, 9.427], [8.573, 7.439, 6.122]], "O": [[0.597, 5.007, 1.971], [8.124, 7.762, 3.357], [7.831, 10.064, 5.774], [6.985, 4.923, 0.885], [2.753, 5.669, 5.47], [0.136, 2.526, 3.385], [7.7, 4.963, 3.456], [7.095, 2.148, 9.586], [1.735, 7.625, 8.105], [2.906, 0.079, 4.089], [5.31, 6.927, 2.057], [1.682, 3.508, 5.907], [1.686, 0.827, 6.448], [0.691, 6.509, 10.193], [2.621, 3.644, 2.931], [2.639, 6.721, 1.643], [2.649, 5.31, 8.72], [6.161, 8.812, 7.202], [4.457, 0.5, 7.707], [7.732, 4.597, 6.278], [0.714, 8.699, 5.018], [7.143, 2.036, 1.679], [9.443, 2.843, 1.105], [6.121, 7.751, 5.013], [4.924, 6.514, 7.146], [4.734, 3.702, 9.566], [0.194, 7.61, 2.368], [4.487, 1.482, 2.852], [0.134, 5.811, 4.71], [2.069, 3.546, 0.155], [3.648, 7.645, 3.859], [7.409, 9.894, 0.591], [6.447, 1.948, 7.031]], "Si": [[2.96, 8.63, 8.232], [1.027, 6.482, 1.492], [4.251, 1.056, 4.367], [7.689, 5.981, 10.054], [7.308, 8.515, 5.907], [6.888, 1.14, 5.65], [6.678, 1.026, 0.476], [3.838, 7.65, 2.239], [4.156, 9.603, 10.215], [4.821, 9.745, 6.587], [5.665, 7.476, 8.232], [1.346, 0.026, 0.17], [3.114, 3.841, 9.254], [1.279, 6.199, 8.722], [2.484, 2.201, 6.601]], "Ta": [[5.193, 2.051, 8.56], [8.954, 9.012, 1.402], [9.748, 7.482, 4.464], [8.533, 5.699, 7.487], [3.358, 3.992, 4.556], [7.098, 6.387, 2.403], [4.535, 6.675, 5.277], [8.68, 1.853, 2.96], [1.024, 3.128, 1.754]]}}, "run_times": ["a learned potential's quench at 7 K/ps in LAMMPS, 4 melts to a run, 4 runs (398 to 401 atoms): 3,700 to 4,011 s each on 4 vCPUs (AMD EPYC).", "a learned potential's quench of 6 small cells in LAMMPS (80 atoms): 233 s on 4 vCPUs (AMD EPYC).", "r²SCAN relaxation, 6 runs (80 to 81 atoms): 20 to 83 s each on 16 vCPUs (AMD EPYC, Intel Xeon).", "r²SCAN single point, 6 runs (80 to 81 atoms): 5 to 9 s each on 16 vCPUs (AMD EPYC, Intel Xeon).", "HSE06 single point, 6 runs (80 to 81 atoms): 16 to 49 s each on 16 vCPUs (AMD EPYC, Intel Xeon)."]}